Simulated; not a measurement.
{"material": "amorphous Si₆₄Y₃₆ oxynitride with 40% N", "family": "silicate, aluminate and oxynitride glasses", "design": {"Al": 0, "Mg": 0, "Sr": 0, "La": 0, "Y": 36, "Sc": 0, "Ta": 0, "Ti": 0, "nitrogen": 40}, "nominal_atomic_percent": {"Si": 25.43, "Y": 14.3, "O": 36.16, "N": 24.11}, "method": "One small cell of this glass, which a learned potential quenched from the melt. r²SCAN in the DFT code relaxed the atoms without spin, in a cell whose volume the potential had set, and HSE06 was run on the result. A gap lies between a cell's highest filled and lowest empty levels at Γ, so tail and defect states count. The formation energy is from the elements' crystals and O₂ and N₂ molecules, with no correction. The quench is many orders of magnitude faster than any real melt's, and the glass has no hydrogen or pores, so a deposited film may be denser or lighter. This composition may crystallise, unmix or lose nitrogen when it is really melted.", "check_against_measurements": "None of these values has been checked against measurements.", "atoms_in_the_cell": {"N": 19, "O": 28, "Si": 20, "Y": 11}, "shows_crystalline_order": false, "formation_energy_ev_per_atom": -2.401, "r2scan_gap_ev": 3.638, "hse06_gap_ev": 4.474, "relaxation": {"converged": true, "steps": 7, "energy_change_ev": -0.117, "largest_force_left_ev_per_angstrom": 0.052}, "structure_from_the_learned_potential": {"cubic_cell_side_angstrom": 10.024, "positions_angstrom": {"N": [[4.534, 7.173, 0.388], [3.67, 6.991, 7.077], [0.029, 3.423, 8.801], [4.757, 4.455, 7.187], [8.875, 2.837, 4.559], [0.688, 4.923, 3.931], [9.277, 4.955, 6.469], [6.671, 0.689, 5.246], [1.855, 4.967, 6.724], [3.672, 1.011, 2.461], [5.294, 1.843, 7.591], [2.527, 5.802, 1.859], [1.549, 1.625, 4.154], [9.044, 8.794, 0.449], [9.755, 6.262, 1.542], [6.833, 1.676, 2.708], [9.163, 7.924, 7.057], [3.268, 9.049, 5.091], [3.383, 5.985, 4.574]], "O": [[9.635, 0.32, 5.347], [1.297, 8.653, 2.032], [2.521, 2.306, 9.193], [9.079, 8.511, 3.234], [2.001, 7.668, 9.736], [4.034, 1.798, 5.176], [1.312, 9.806, 8.073], [7.281, 3.601, 8.158], [5.215, 5.739, 2.613], [0.744, 2.513, 6.484], [2.905, 5.359, 9.127], [8.197, 4.154, 0.581], [5.527, 7.661, 5.094], [8.904, 6.033, 8.945], [8.151, 1.6, 9.62], [1.171, 7.258, 5.304], [1.019, 3.745, 1.271], [5.578, 0.837, 0.231], [0.694, 1.239, 0.506], [5.258, 3.673, 9.797], [7.853, 5.471, 4.303], [6.953, 6.414, 7.121], [6.063, 8.415, 2.283], [6.279, 3.125, 5.13], [7.066, 6.505, 0.765], [6.675, 9.452, 8.34], [3.635, 3.628, 3.209], [4.051, 9.696, 8.484]], "Si": [[8.577, 6.36, 7.368], [3.08, 2.028, 3.681], [3.885, 7.537, 5.448], [1.706, 5.733, 5.1], [5.561, 1.825, 5.891], [5.623, 3.49, 8.26], [3.371, 5.326, 7.541], [5.718, 6.98, 1.556], [1.129, 2.708, 9.993], [0.919, 5.141, 2.143], [5.464, 0.492, 8.68], [8.497, 5.768, 0.48], [9.12, 4.597, 4.728], [0.469, 3.991, 7.229], [7.35, 2.053, 4.244], [9.779, 8.055, 1.758], [3.662, 5.313, 3.022], [8.389, 3.171, 9.299], [0.169, 1.847, 5.048], [2.984, 6.501, 0.304]], "Y": [[9.149, 9.836, 8.591], [1.406, 7.697, 7.575], [5.007, 9.715, 3.773], [5.96, 5.394, 5.37], [8.066, 8.695, 5.215], [2.335, 9.858, 0.417], [1.282, 9.247, 4.113], [2.722, 1.195, 7.258], [5.466, 7.566, 8.368], [7.448, 0.078, 1.276], [5.123, 2.558, 1.542]]}}, "structure_relaxed_by_dft": {"cubic_cell_side_angstrom": 10.024, "positions_angstrom": {"N": [[4.546, 7.159, 0.396], [3.685, 6.98, 7.064], [10.017, 3.412, 8.794], [4.78, 4.481, 7.206], [8.873, 2.827, 4.544], [0.676, 4.929, 3.912], [9.266, 4.969, 6.443], [6.705, 0.686, 5.278], [1.845, 4.951, 6.729], [3.644, 0.996, 2.483], [5.302, 1.846, 7.61], [2.53, 5.788, 1.84], [1.565, 1.629, 4.204], [9.049, 8.799, 0.453], [9.762, 6.256, 1.526], [6.82, 1.622, 2.735], [9.166, 7.948, 7.09], [3.291, 9.049, 5.116], [3.357, 5.989, 4.573]], "O": [[9.655, 0.317, 5.34], [1.315, 8.621, 2.025], [2.493, 2.38, 9.127], [9.107, 8.495, 3.227], [2.036, 7.681, 9.701], [4.07, 1.778, 5.18], [1.31, 9.867, 8.05], [7.264, 3.619, 8.151], [5.203, 5.733, 2.642], [0.7, 2.519, 6.497], [2.911, 5.359, 9.118], [8.187, 4.141, 0.592], [5.53, 7.624, 5.049], [8.862, 6.016, 8.938], [8.109, 1.608, 9.625], [1.157, 7.256, 5.305], [1.017, 3.734, 1.255], [5.523, 0.845, 0.246], [0.709, 1.238, 0.47], [5.245, 3.658, 9.814], [7.849, 5.448, 4.247], [6.968, 6.428, 7.086], [6.067, 8.388, 2.293], [6.282, 3.123, 5.126], [7.065, 6.478, 0.787], [6.655, 9.447, 8.404], [3.643, 3.618, 3.224], [4.036, 9.716, 8.482]], "Si": [[8.584, 6.377, 7.365], [3.083, 2.023, 3.696], [3.903, 7.526, 5.44], [1.679, 5.738, 5.107], [5.584, 1.824, 5.912], [5.61, 3.497, 8.283], [3.365, 5.319, 7.534], [5.72, 6.956, 1.573], [1.112, 2.714, 9.963], [0.921, 5.131, 2.124], [5.451, 0.491, 8.7], [8.492, 5.751, 0.479], [9.114, 4.585, 4.711], [0.44, 4.0, 7.236], [7.346, 2.038, 4.255], [9.792, 8.046, 1.749], [3.647, 5.308, 3.033], [8.357, 3.173, 9.295], [0.166, 1.851, 5.063], [2.99, 6.503, 0.286]], "Y": [[9.156, 9.868, 8.618], [1.463, 7.792, 7.529], [5.03, 9.716, 3.782], [5.989, 5.393, 5.376], [8.117, 8.693, 5.214], [2.35, 9.86, 0.436], [1.322, 9.271, 4.088], [2.734, 1.246, 7.248], [5.466, 7.554, 8.373], [7.414, 0.063, 1.258], [5.141, 2.563, 1.574]]}}, "run_times": ["a learned potential's quench at 7 K/ps in LAMMPS, 4 melts to a run, 4 runs (400 to 403 atoms): 4,928 to 5,048 s each on 4 vCPUs (AMD EPYC).", "a learned potential's quench of 6 small cells in LAMMPS (78 atoms): 287 s on 4 vCPUs (AMD EPYC).", "r²SCAN relaxation, 6 runs (78 to 83 atoms): 33 to 66 s each on 16 vCPUs (AMD EPYC).", "r²SCAN single point, 6 runs (78 to 83 atoms): 8 to 13 s each on 16 vCPUs (AMD EPYC, Intel Xeon).", "HSE06 single point, 6 runs (78 to 83 atoms): 14 to 24 s each on 16 vCPUs (AMD EPYC, Intel Xeon)."]}